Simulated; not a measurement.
{"series": "Adsorption of oxidants on fluorinated anatase TiO₂(001), with 4.7 terminal F per nm²", "what_changes": "the oxidant", "about": "These values are gathered from the members' own records, and the series may have further members that aren't given here. A pair of members is compared in the methods that have both. The methods disagree on it if two put it in opposite orders, each by more than any stated margin, and it's otherwise too close to tell if one is within that margin. Signs are counted likewise. A percentage is null where the mean size is within the margin. Agreement between methods doesn't show that they're right.", "quantities": [{"quantity": "adsorption energy, in eV", "methods_and_checks": ["Plane-wave PAW DFT, with one adsorbate in a periodic slab's cell. A learned potential proposed the poses, r²SCAN+rVV10 relaxed the best, and the other functionals took its lowest structure, which they relaxed again on metals and left as it was elsewhere, so another form may be lower in them. Each value is for the lowest structure found in which the adsorbate stays whole, counted from the clean slab and the free adsorbate, and is negative for binding. A member that reacted in every start, or in effect in its lowest structure, is missing. Reactions weren't searched for and no barrier was calculated, so a member with no remark on a lower product may be only metastable too. Members can also differ in their cell, as each one's coverage shows, and unlike surfaces in their slab's thickness and in how fully they're ended."], "members": [{"member": "H2O", "note": "0.8 per nm²; O bonded to the surface's Ti at 2.13 Å, hydrogen-bonded; its class is unchecked against measurements", "r²SCAN+rVV10": -1.04, "rev-vdW-DF2": -0.83, "RPBE-D3": -0.66, "HSE06-D3": -0.78, "ωB97M-V": -0.96}, {"member": "O2", "note": "0.8 per nm²; no bond to the surface; its class is unchecked against measurements", "r²SCAN+rVV10": -0.17, "rev-vdW-DF2": -0.11, "RPBE-D3": -0.11, "HSE06-D3": -0.13, "ωB97M-V": -0.16}, {"member": "O3", "note": "0.8 per nm²; O bonded to the surface's Ti at 2.54 Å; its class is unchecked against measurements", "r²SCAN+rVV10": -0.48, "rev-vdW-DF2": -0.33, "RPBE-D3": -0.11, "HSE06-D3": -0.28, "ωB97M-V": -0.38}], "agreement": {"margin": 0.05, "all methods": {"on_each_member's_sign": {"agree": 3, "disagree": 0}, "on_each_pair's_order": {"agree": 2, "disagree": 0, "too_close_to_tell": 1}}, "rev-vdW-DF2 against r²SCAN+rVV10": {"on_each_member's_sign": {"agree": 3, "disagree": 0}, "on_each_pair's_order": {"agree": 3, "disagree": 0}, "mean_difference": 0.14, "mean_absolute_difference_as_percent_of_the_mean_size": 24.9, "mean_absolute_difference_in_changes_between_members_as_percent_of_their_mean_size": 17.2}, "RPBE-D3 against r²SCAN+rVV10": {"on_each_member's_sign": {"agree": 3, "disagree": 0}, "on_each_pair's_order": {"agree": 2, "disagree": 0, "too_close_to_tell": 1}, "mean_difference": 0.27, "mean_absolute_difference_as_percent_of_the_mean_size": 47.9, "mean_absolute_difference_in_changes_between_members_as_percent_of_their_mean_size": 36.8}, "HSE06-D3 against r²SCAN+rVV10": {"on_each_member's_sign": {"agree": 3, "disagree": 0}, "on_each_pair's_order": {"agree": 3, "disagree": 0}, "mean_difference": 0.167, "mean_absolute_difference_as_percent_of_the_mean_size": 29.6, "mean_absolute_difference_in_changes_between_members_as_percent_of_their_mean_size": 25.3}, "ωB97M-V against r²SCAN+rVV10": {"on_each_member's_sign": {"agree": 3, "disagree": 0}, "on_each_pair's_order": {"agree": 3, "disagree": 0}, "mean_difference": 0.0633, "mean_absolute_difference_as_percent_of_the_mean_size": 11.2, "mean_absolute_difference_in_changes_between_members_as_percent_of_their_mean_size": 10.3}}}]}